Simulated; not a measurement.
{"series": "Adsorption of the hydrides of group 15 on bare C54-TiSi₂(001)", "what_changes": "the element", "about": "These values are gathered from the members' own records, and the series may have further members that aren't given here. A pair of members is compared in the methods that have both. The methods disagree on it if two put it in opposite orders, each by more than any stated margin, and it's otherwise too close to tell if one is within that margin. Signs are counted likewise. A percentage is null where the mean size is within the margin. Agreement between methods doesn't show that they're right.", "quantities": [{"quantity": "adsorption energy, in eV", "methods_and_checks": ["Plane-wave PAW DFT, with one adsorbate in a periodic slab's cell. A learned potential proposed the poses, r²SCAN+rVV10 relaxed the best, and the other functionals took its lowest structure, which they relaxed again on metals and left as it was elsewhere, so another form may be lower in them. Each value is for the lowest structure found in which the adsorbate stays whole, counted from the clean slab and the free adsorbate, and is negative for binding. A member that reacted in every start, or in effect in its lowest structure, is missing. Reactions weren't searched for and no barrier was calculated, so a member with no remark on a lower product may be only metastable too. Members can also differ in their cell, as each one's coverage shows, and unlike surfaces in their slab's thickness and in how fully they're ended."], "members": [{"member": "NH3", "note": "0.6 per nm²; N bonded to the surface's Ti at 2.24 Å; counted from a metastable form of the clean slab; its class is unchecked against measurements", "r²SCAN+rVV10": -1.36, "rev-vdW-DF2": -1.28, "RPBE": -0.85}, {"member": "PH3", "note": "0.6 per nm²; P bonded to the surface's Ti at 2.58 Å; counted from a metastable form of the clean slab; the search also met a lower product of a reaction, at -1.46 eV in r²SCAN+rVV10; its class is unchecked against measurements", "r²SCAN+rVV10": -1.13, "rev-vdW-DF2": -1.09, "optB88-vdW": -1.12, "RPBE": -0.61}, {"member": "AsH3", "note": "0.6 per nm²; As bonded to the surface's Ti at 2.68 Å; counted from a metastable form of the clean slab; the search also met a lower product of a reaction, at -1.38 eV in r²SCAN+rVV10; its class is unchecked against measurements", "r²SCAN+rVV10": -0.96, "rev-vdW-DF2": -0.91, "optB88-vdW": -0.93, "RPBE": -0.44}], "agreement": {"margin": 0.05, "all methods": {"on_each_member's_sign": {"agree": 3, "disagree": 0}, "on_each_pair's_order": {"agree": 3, "disagree": 0}}, "rev-vdW-DF2 against r²SCAN+rVV10": {"on_each_member's_sign": {"agree": 3, "disagree": 0}, "on_each_pair's_order": {"agree": 3, "disagree": 0}, "mean_difference": 0.0567, "mean_absolute_difference_as_percent_of_the_mean_size": 4.9, "mean_absolute_difference_in_changes_between_members_as_percent_of_their_mean_size": 10.0}, "RPBE against r²SCAN+rVV10": {"on_each_member's_sign": {"agree": 3, "disagree": 0}, "on_each_pair's_order": {"agree": 3, "disagree": 0}, "mean_difference": 0.517, "mean_absolute_difference_as_percent_of_the_mean_size": 44.9, "mean_absolute_difference_in_changes_between_members_as_percent_of_their_mean_size": 2.5}, "optB88-vdW against r²SCAN+rVV10": {"on_each_member's_sign": {"agree": 2, "disagree": 0}, "on_each_pair's_order": {"agree": 1, "disagree": 0}, "mean_difference": 0.02, "mean_absolute_difference_as_percent_of_the_mean_size": 1.9, "mean_absolute_difference_in_changes_between_members_as_percent_of_their_mean_size": 11.8}}}]}